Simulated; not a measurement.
{"step": "SiHBr* → SiH* + Br*", "face": "tetragonal MoSi₂(112)", "method": "r²SCAN+rVV10 single points in two plane-wave PAW programs, our DFT code and VASP 6.6.1 (at 600 eV, mostly on its GW or hard potentials, with real-space projectors and from a rough start in RPBE), on a saddle and the minima on its two sides, as rev-vdW-DF2 made them from a learned potential's path. They share the slab of 84 atoms, the k-mesh and the smearing. Both values are without spin, so that they can be compared. rev-vdW-DF2 found no moment at the saddle, though r²SCAN may have a lower, magnetic state. The minima needn't be the lowest states of the reactants and products, and a star marks what is adsorbed. This tests the programs, and says nothing of the functional's own error.", "bonded": {"before": "Si to 1 Mo and 2 Si", "top": "Si to 1 Mo and 2 Si", "after": "Si to 1 Mo and 2 Si; Br to 1 Si"}, "top_above_the_minimum_before_it_eV": {"our DFT code": 0.085, "VASP": 0.089, "difference": "0.004 eV, of values near zero"}, "top_above_the_minimum_after_it_eV": {"our DFT code": 0.637, "VASP": 0.648, "difference": "0.011 eV, 1.7% of their mean size"}, "run_times": ["r²SCAN+rVV10 single point on a slab in our DFT code, with a search for lower electronic states, 3 runs (87 atoms): 138 to 145 s each on 16 vCPUs (AMD EPYC)."]}